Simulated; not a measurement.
{"formula": "Sc12Pt6In", "space_group": "Im-3", "property": "orbital make-up of the electronic states", "method": {"name": "r²SCAN, with Löwdin's projections of the states", "program": "our DFT code", "known_error": "In our tests on 61 crystals, our DFT code and VASP agreed within 0.05 eV on a centre and 1 point on a share nine times in ten, but another choice of orbitals often changes a share by 10 to 60% of itself, and typically moves a centre by 0.1 eV, or by 0.3 for an early metal's d and 0.7 for a metal's p."}, "notes": ["Our DFT code projects the states on free atoms' orbitals, made orthogonal by Löwdin's method, and our own script averages over energy, so counts and shares are approximate.", "A shell's centre is the mean energy of the middle 80% of its filled states, over all its element's atoms, and its marks are the means around their 10% and 90% points. Its count includes its share of the bonds, so a formally empty shell has one too.", "Energies are from the Fermi level, and states are counted down to −12 eV, or −17 for Sc 3d, In 5s and In 5p. A shell may have gaps between its marks, so its centre is a mean and needn't be a level. Weight in a distant band can pull a mark far out, and the centre too.", "Densities of states are of both spins, and are converged to about 5%, except beside narrow peaks and in dips. Those at the Fermi level are averaged over about 0.1 eV, so beside a steep edge they take in its tail.", "The rest of the states lies in shells that aren't named, such as most elements' outer s, or in no orbital, as between the atoms. Most metals' empty p shells aren't projected on, so their neighbours' counts and shares take in part of that weight.", "The d shell of Sc is wide enough to take in part of the neighbours' states, so its weight in the filled states and at the Fermi level can be too high.", "These states are calculated without spin–orbit coupling, which would split In 5p and Pt 5d."], "caution": "The crystal's structure or ground state is in some doubt; see the notes after the results.", "values": {"filled_shells": {"Sc 3d": {"electrons_per_atom": 1.8, "centre_eV": -1.79, "lower_mark_eV": -4.6, "upper_mark_eV": -0.2}, "Pt 5d": {"electrons_per_atom": 9.0, "centre_eV": -3.83, "lower_mark_eV": -4.9, "upper_mark_eV": -2.4}, "In 5s": {"electrons_per_atom": 1.3, "centre_eV": -5.85, "lower_mark_eV": -6.7, "upper_mark_eV": -3.4}, "In 5p": {"electrons_per_atom": 3.2, "centre_eV": -1.83, "lower_mark_eV": -3.8, "upper_mark_eV": -0.6}}, "states_at_the_fermi_level_per_eV_per_atom": 0.74, "mean_states_per_eV_per_atom_in_ranges_from_the_fermi_level": {"−1.5 to 0 eV": 0.67, "−0.3 to 0 eV": 0.91, "0 to 0.3 eV": 0.65, "0 to 1.5 eV": 1.0}, "shares_at_the_fermi_level_percent": {"Sc 3d": 79, "Pt 5d": 3, "In 5p": 2, "the rest": 16}, "states_at_the_fermi_level_per_eV_per_atom_of_its_element": {"Sc 3d": 0.92, "Pt 5d": 0.078, "In 5s": 0.005, "In 5p": 0.23}}, "structure": {"cell": {"a": 9.312}, "sites": [["Sc", "24g", 0, 0.1802, 0.2935], ["Pt", "12e", 0.1452, 0, 0.5], ["In", "2a", 0, 0, 0]], "relaxed_in": "r²SCAN", "starting_structure": "a guess, made by putting other elements into a known structure and scaling its cell"}, "ground_state": {"method": "r²SCAN", "program": "our DFT code", "energy_above_hull_meV_per_atom": 139, "magnetic_order": "ferromagnetic", "kind_of_order_is_decided_in_this_method": false}, "notes_on_the_results": {"notes": ["Within 1.5 eV of the Fermi level the density of states, per eV and atom and averaged over about 0.1 eV, is highest (1.55) at +1.20 eV. Within 1.5 eV of the Fermi level it is lowest (0.19) at −1.45 eV.", "The remaining notes are on the crystal's structure and ground state.", "The magnetic order is undecided, since the lowest states are too close to rank with confidence. DFT often gives a metal weak moments that the real one lacks, so this one's may not be real."]}, "run_times": {"this_property": ["Our DFT code, r²SCAN single point with density of states (19 atoms, 6×6×6 k-mesh, 10×10×10 k-mesh for the density of states, spin-polarised): 2.9 min on 16 vCPUs (Intel Xeon)."]}}